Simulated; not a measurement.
{"property": "segregation of a dopant, solute or vacancy to a planar fault", "host": "CdTe", "host_structure": "zinc-blende", "fault": "intrinsic stacking fault on (1 1 1)", "guest": "Sb on a site of Te, at a charge of −1", "series": ["Guests on sites of Te at the intrinsic stacking fault on (1 1 1) in zinc-blende CdTe"], "definition": "A segregation energy is that of the cell with the guest at a site, less that with it at the reference, 8.1 Å from the fault's middle. A negative one means that the fault binds the guest. The cell has a uniform background of opposite charge, and no free carriers. The record is for this charge alone, which needn't be the stable one. The fault is polar: in r²SCAN an electron's potential energy steps by +0.015 eV across it, as the height rises towards the cation face. So a negative guest lies 0.015 eV higher anywhere above the fault, until free carriers screen the step. Its energies are shifted to count from the crystal on the other side, with the repeated cell's own field taken out. Every method takes r²SCAN's step, so they agree more than they otherwise would.", "method": "r²SCAN, with plane waves and PAW, in a fixed periodic cell of 120 sites, in which the faults lie 19 Å apart and the guest 16.1 Å from its images. The learned potential PET-MAD, which knows no charge, relaxed 20 starts, with the guest or its neighbours pushed off each site. r²SCAN relaxed every atom, from each ideal site, shaken and without symmetry. The plane waves faded out smoothly about a cutoff of 390 eV, with Gaussian smearing of 0.01 eV, and energies are taken to zero width. The k-mesh was 2×2×1, shifted off Γ. The DFT code's search for lower electronic states ran on each final structure, and included magnetic ones. HSE06 and PBEsol repeated the main sites as single points on r²SCAN's structures, at 300 and 300 eV. The structures were scaled by 0.990 for PBEsol, which brings the pure host to that functional's own volume. There is no spin–orbit coupling, and no vibration or temperature. Neighbours are listed out to 3.46 Å, or to 1.22 times the nearest one's distance if that is more.", "known_errors": "No segregation energy has been checked against a measurement. Wider or longer cells moved ten guests' energies by 0.003 eV (3%) on average, and at most by 0.019. A search with about three times the starts, and harder shakes, changed one of 32 cases drawn at random by over 0.01 eV: an interstitial H, by 0.08. None of those guests had a lone pair.", "segregation_energy_on_the_site_nearest_the_fault's_middle_eV": {"r2SCAN": 0.022, "HSE06": 0.02, "PBEsol": 0.023}, "agreement": "The methods agree on the sign. They span 0.003, or 14% of their mean size.", "lowest_site_near_the_fault": {"height_ang": -4.27, "segregation_energy_eV": {"r2SCAN": 0.006, "HSE06": 0.005, "PBEsol": 0.006}}, "sites": [{"height_ang": -0.48, "segregation_energy_eV": {"r2SCAN": 0.022, "HSE06": 0.02, "PBEsol": 0.023}, "r2SCAN": {"without_the_guest": {"stacking": "hexagonal", "neighbours_ang": "4 Cd at 2.842", "bader_charge_e": -0.63}, "neighbours_ang": "4 Cd at 2.733", "move_off_the_site_ang": 0.0, "bader_charge_e": -0.49, "gap_on_a_mesh_that_misses_the_band_edges_eV": 1.88}}, {"height_ang": 3.32, "segregation_energy_eV": {"r2SCAN": 0.021, "HSE06": 0.021, "PBEsol": 0.021}, "r2SCAN": {"without_the_guest": {"stacking": "hexagonal", "neighbours_ang": "4 Cd at 2.841", "bader_charge_e": -0.62}, "neighbours_ang": "3 Cd at 2.730, 1 Cd at 2.736", "move_off_the_site_ang": 0.01, "bader_charge_e": -0.48, "gap_on_a_mesh_that_misses_the_band_edges_eV": 1.89}}, {"height_ang": -4.27, "segregation_energy_eV": {"r2SCAN": 0.006, "HSE06": 0.005, "PBEsol": 0.006}, "r2SCAN": {"without_the_guest": {"stacking": "cubic", "neighbours_ang": "4 Cd at 2.841", "bader_charge_e": -0.62}, "neighbours_ang": "4 Cd at 2.731", "move_off_the_site_ang": 0.0, "bader_charge_e": -0.48, "gap_on_a_mesh_that_misses_the_band_edges_eV": 1.92}}, {"height_ang": 7.11, "segregation_energy_eV": {"r2SCAN": 0.014}, "r2SCAN": {"without_the_guest": {"stacking": "cubic", "neighbours_ang": "4 Cd at 2.839", "bader_charge_e": -0.62}, "neighbours_ang": "4 Cd at 2.730", "move_off_the_site_ang": 0.0, "bader_charge_e": -0.48, "gap_on_a_mesh_that_misses_the_band_edges_eV": 1.93}}, {"height_ang": -8.06, "role": "the reference", "stands_at_eV": 0.0, "r2SCAN": {"without_the_guest": {"stacking": "cubic", "neighbours_ang": "4 Cd at 2.839", "bader_charge_e": -0.62}, "neighbours_ang": "4 Cd at 2.730", "move_off_the_site_ang": 0.0, "bader_charge_e": -0.48, "gap_on_a_mesh_that_misses_the_band_edges_eV": 1.97}}], "clean_fault_r2SCAN": {"energy_mJ_per_m2": 9.3, "expansion_along_the_normal_ang": 0.017, "volume_for_each_site_ang3": 35.28}, "perfect_crystal_r2SCAN": {"space_group": "F-43m (216)", "unstrained_cell_to_which_the_indices_refer": {"a_ang": 6.558, "b_ang": 6.558, "c_ang": 6.558, "alpha": 90.0, "beta": 90.0, "gamma": 90.0}, "bulk_modulus_at_fixed_shape_and_sites_GPa": 40, "unstrained_gap_eV": 1.17}, "structures_r2SCAN": {"about": "The atoms are those nearest the guest, in Å from it, with z along the fault's normal.", "cell_ang": [[13.911, -8.031, 0.0], [0.0, 16.063, 0.0], [0.0, 0.0, 18.946]], "at_a_height_of_-0.48_ang": ["Sb 0.000 0.000 0.000", "Cd 2.229 1.287 0.917", "Cd 0.000 -2.573 0.919", "Cd -2.231 1.282 0.919", "Cd -0.005 -0.003 -2.736", "Te -2.344 4.011 0.013", "Te 2.340 4.015 0.012", "Te 4.647 0.019 0.013", "Te -2.307 -4.036 0.013", "Te 2.304 -4.038 0.013", "Te -4.651 0.019 0.012", "Te 2.328 1.344 3.798", "Te 2.308 1.332 -3.816", "Te -0.002 -2.693 3.800", "Te -2.333 1.344 3.799", "Te -0.002 -2.671 -3.817", "Te -2.313 1.333 -3.818", "Cd -0.003 -0.002 4.707"], "at_the_reference": ["Sb 0.000 0.000 0.000", "Cd -2.231 -1.287 0.905", "Cd 2.229 -1.288 0.907", "Cd -0.001 2.575 0.906", "Cd 0.001 0.000 -2.731", "Te 4.646 -0.016 0.010", "Te 2.337 -4.016 0.010", "Te 2.309 4.032 0.011", "Te -2.338 -1.350 3.782", "Te -2.338 -4.016 0.011", "Te -2.310 4.032 0.011", "Te -4.648 -0.015 0.011", "Te 0.000 2.700 3.784", "Te -2.311 1.334 -3.806", "Te 2.338 -1.350 3.784", "Te 0.001 -2.669 -3.806", "Te 2.313 1.335 -3.806"]}, "run_times": ["r²SCAN relaxation of the perfect crystal, in the DFT code (2 atoms): 9 s on 8 vCPUs (AMD EPYC).", "r²SCAN relaxation of a fault, with single points of it and of the perfect crystal, in the DFT code, 2 runs (10 to 28 atoms): 30 to 155 s each on 16 vCPUs (AMD EPYC).", "a search of a guest's sites and forms on the learned potential PET-MAD (120 atoms): 44 s on 16 vCPUs (AMD EPYC).", "r²SCAN runs of the wide cell without a guest, in the DFT code, 2 runs (120 atoms): 55 to 125 s each on 16 vCPUs (AMD EPYC, AMD EPYC 9755).", "r²SCAN relaxation and single point of a guest at one site, in the DFT code, 5 runs (120 atoms): 304 to 552 s each on 16 vCPUs (AMD EPYC, Intel Xeon).", "HSE06 single points on r²SCAN's structures, in the DFT code (120 atoms): 78 s on one H100.", "PBEsol search for the perfect crystal's volume, in the DFT code (2 atoms): 4 s on 8 vCPUs (AMD EPYC).", "PBEsol single points on r²SCAN's structures, in the DFT code, 4 runs (120 atoms): 122 to 245 s each on 16 vCPUs (AMD EPYC 9755, Intel Xeon)."]}